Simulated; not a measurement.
{"material": "F-43m ZnS(110) on I4mm BaSrTi₂O₆(100) [perovskite (110)]", "family": "junctions of semiconductors and insulators", "design": {"substrate": "BaSrTi2O6", "film": "ZnS", "fit": 1}, "method": "One abrupt interface between two stoichiometric slabs in vacuum, at 0 K, with the film strained to the substrate. Indices are on the axes of each space group's standard setting. Each crystal was relaxed beforehand in r²SCAN+rVV10 in VASP. The learned potential PET-MAD ranked its faces and endings, and with D3 chose the arrangement, and but for magnetic metals and some other magnets set the film's thinning and inner displacements and each slab's far face, which DFT holds as they are. r²SCAN+rVV10 in our DFT code (PAW, 480 eV, dipole correction) relaxed up to 6 Å on each side of the interface, and the same atoms of each slab alone, for up to three pairs of endings. The values are those of the pair with the highest work of separation less the cost of its two cuts, which is the potential's less what the bare slabs gain in DFT. Band edges are those of the unstrained bulk crystals in HSE06, plus any spin–orbit shift from r²SCAN in VASP, lined up by the atoms' potentials in each slab's middle, and followed to the interface along any field there.", "check_against_measurements": {"summary": "The valence offsets were compared with published measurements on 103 pairs, whatever face was measured, and the conduction offsets on 40, many of them derived from measured gaps. They were 0.91 and 0.93 eV off (root mean square). Half of the valence offsets were within 0.38 eV, but 19 missed by over 1 eV, and the worst by 3.9 eV. Sorted afterwards, those with a face that is said to be made neutral by a partly filled plane, or with a warning of a field, did no better than predicting no change, and those with a gap of over 6 eV were about 1.2 eV off. The work and the dipole are unchecked. About a fifth of the library was added after this comparison: most of its magnets, ordered alloys and semimetals, every crystal of over 24 atoms, and those with Pr, Nd or a noble gas.", "properties": {"valence offset": {"bar": "missed, with a mean error in a change of 0.92 eV, against a bar of 0.35 and 1.76 for predicting no change", "least_change_taken_as_resolved": "0.95 eV"}, "conduction offset": {"bar": "missed, with a mean error in a change of 0.70 eV, against a bar of 0.35 and 1.42 for predicting no change", "least_change_taken_as_resolved": "0.95 eV"}}}, "known_limit": "Our DFT code often warns that a k-mesh, which is shifted off Γ, lacks the crystal's symmetry. For 107 bulk crystals with that warning, the HSE06 gaps were within 0.1 eV of VASP's. Its effect on the slabs is untested.", "warnings": ["BaSrTi₂O₆ is a small ordered cell, which stands for a crystal whose mixed atoms are usually disordered. Its gap and band edges may differ from a random one's by a few tenths of an eV.", "Nothing tests how far the two crystals would react in time, or whether this interface could be grown. Other faces, endings or oxygen contents can give very different values."], "caution": "Some of these results are doubtful; see the notes after them.", "substrate": {"formula": "BaSrTi2O6", "space_group": "I4mm", "lattice_lengths_A": [5.577, 5.577, 7.928], "face": "(100)", "cells_in_the_ending": 1, "outer_planes_before_relaxing": "O₂, BaSrTi₂O₂ at 1.4 Å, O₄ at 2.8 Å (the cut goes through a plane of O₄, and leaves it partly filled, with O₂)", "on_the_relaxed_bare_face": "each element's outermost atom lies at a depth of 0.0 Å for O, 0.9 Å for Ba, 1.1 Å for Sr and 1.2 Å for Ti", "hse06_gap_eV": 3.31, "r2scan_rvv10_gap_without_spin_orbit_coupling_eV": 2.23, "spin_orbit_coupling_included": true, "bare_ionisation_energy_eV": 7.02, "bare_electron_affinity_eV": 3.72}, "film": {"formula": "ZnS", "space_group": "F-43m", "lattice_lengths_A": [5.37, 5.37, 5.37], "face": "(110)", "cells_in_the_ending": 1, "outer_planes_before_relaxing": "ZnS, ZnS at 1.9 Å", "on_the_relaxed_bare_face": "each element's outermost atom lies at a depth of 0.0 Å for S and 0.5 Å for Zn", "note": "The lattice lengths are the unstrained crystal's, and the bare levels the strained film's.", "hse06_gap_eV": 3.4, "r2scan_rvv10_gap_without_spin_orbit_coupling_eV": 2.7, "spin_orbit_coupling_included": true, "bare_ionisation_energy_eV": 6.75, "bare_electron_affinity_eV": 3.35}, "fit": "2 cells of ZnS(110) on 1 of BaSrTi₂O₆(100), with [001] along [010], in 44.2 Å² and 110 atoms; the film is strained by +4.4% and +3.9% in the plane and −2.5% along its normal", "values": {"valence_offset_eV": 2.1, "conduction_offset_eV": 2.2, "work_of_separation_J_per_m2": 0.98, "shortest_distance_across_A": 2.02, "interface_dipole_eV": 1.83, "alignment": "staggered (type II), with the lower conduction edge in BaSrTi₂O₆ and the higher valence edge in ZnS"}, "standard_errors": {}, "definitions": {"valence_offset_eV": "The film's valence edge less the substrate's.", "conduction_offset_eV": "The film's conduction edge less the substrate's.", "work_of_separation_J_per_m2": "The energy to part the interface into two relaxed slabs, with the film still strained.", "shortest_distance_across_A": "The shortest distance between an atom of the substrate and one of the film.", "interface_dipole_eV": "How far joining raises the film's levels against the substrate's, from where a common vacuum level puts them."}, "search": ["the learned potential PET-MAD, with D3's dispersion, relaxed 32 placings, and has a work of separation of 1.03 J/m² for this one", "BaSrTi₂O₆ ends, before relaxing and in one cell of its face, in O₂, BaSrTi₂O₂ at 1.4 Å, O₄ at 2.8 Å (the cut goes through a plane of O₄, and leaves it partly filled, with O₂)", "ZnS ends, before relaxing and in one cell of its face, in ZnS, ZnS at 1.9 Å", "BaSrTi₂O₆'s indices are on its ordered cell's axes, and its (100) is the (110) face of its parent perovskite"], "other_endings": [], "bonding": "shortest distance across 2.02 Å (Zn–O, the film's atom first); contacts within 1.17 times their covalent radii and 0.7 Å of both atoms' shortest: Zn–O 4.5 per nm² at 2.02 Å, S–Sr 2.3 per nm² at 2.96 Å, S–Ba 2.3 per nm² at 2.99 Å", "structure": {"cell_A": [[5.577, 0.0, 0.0], [0.0, 7.928, 0.0], [0.0, 0.0, 51.2]], "symbols": "O O Ba Sr Ti Ti O O O O O O Ba Sr Ti Ti O O O O O O Ba Sr Ti Ti O O O O O O Ba Sr Ti Ti O O O O O O Ba Sr Ti Ti O O O O O O Ba Sr Ti Ti O O O O O O Ba Sr Ti Ti O O O O Zn S Zn S Zn S Zn S Zn S Zn S Zn S Zn S Zn S Zn S Zn S Zn S Zn S Zn S Zn S Zn S Zn S Zn S Zn S Zn S", "substrate_atoms": 70, "positions_from_the_learned_potential_A": [[1.21, 2.05, 6.86], [4.34, 5.78, 6.86], [5.57, 7.88, 7.79], [5.55, 3.92, 8.03], [3.04, 5.9, 8.03], [2.51, 1.96, 8.02], [2.77, 7.87, 7.91], [2.8, 3.89, 8.02], [4.06, 5.95, 9.52], [1.21, 5.86, 9.22], [1.5, 1.87, 9.51], [4.34, 1.91, 9.24], [2.77, 3.93, 10.79], [2.8, 7.92, 10.78], [5.52, 1.98, 10.75], [0.05, 5.98, 10.75], [5.57, 3.87, 10.74], [0.02, 7.84, 10.76], [1.4, 1.91, 12.15], [4.18, 1.91, 12.15], [4.19, 5.87, 12.16], [1.39, 5.87, 12.16], [0.0, 7.89, 13.55], [0.0, 3.95, 13.55], [2.79, 5.95, 13.55], [2.79, 1.98, 13.55], [2.79, 7.84, 13.55], [2.79, 3.88, 13.55], [4.19, 5.87, 14.94], [1.39, 5.87, 14.94], [1.4, 1.91, 14.95], [4.18, 1.91, 14.95], [2.79, 3.93, 16.34], [2.79, 7.92, 16.34], [0.0, 1.98, 16.34], [0.0, 5.95, 16.34], [0.0, 3.88, 16.34], [0.0, 7.84, 16.34], [1.4, 1.91, 17.73], [4.18, 1.91, 17.73], [4.19, 5.87, 17.74], [1.39, 5.87, 17.74], [0.0, 7.89, 19.13], [0.0, 3.95, 19.13], [2.79, 5.95, 19.13], [2.79, 1.98, 19.13], [2.79, 7.84, 19.13], [2.79, 3.88, 19.13], [4.2, 5.89, 20.57], [1.41, 5.88, 20.5], [1.43, 1.9, 20.51], [4.19, 1.9, 20.57], [2.81, 3.93, 21.89], [2.77, 7.91, 21.89], [5.54, 1.99, 21.92], [5.54, 5.96, 21.92], [0.06, 3.87, 21.89], [0.03, 7.84, 21.94], [1.54, 1.9, 23.23], [4.39, 1.94, 23.43], [4.4, 5.82, 23.44], [1.54, 5.9, 23.22], [0.05, 7.89, 24.79], [0.05, 3.93, 24.73], [2.67, 5.93, 24.63], [2.67, 2.0, 24.63], [2.93, 7.84, 24.62], [2.97, 3.88, 24.65], [1.45, 5.81, 25.92], [1.45, 1.97, 25.93], [3.13, 3.91, 43.82], [2.12, 5.89, 44.34], [0.72, 1.92, 42.49], [4.96, 3.9, 42.43], [3.51, 3.9, 40.55], [2.16, 1.92, 40.59], [0.73, 5.87, 38.73], [4.97, 3.89, 38.72], [3.52, 3.89, 36.87], [2.18, 5.87, 36.87], [0.73, 1.91, 35.02], [4.97, 3.89, 35.02], [3.52, 3.89, 33.17], [2.18, 1.91, 33.17], [0.72, 1.92, 31.32], [4.96, 3.89, 31.32], [3.51, 3.9, 29.44], [2.19, 1.92, 29.49], [0.63, 1.94, 27.77], [4.91, 3.9, 27.61], [3.13, 7.87, 43.82], [2.12, 1.93, 44.34], [0.72, 5.89, 42.49], [4.96, 7.87, 42.43], [3.51, 7.86, 40.55], [2.16, 5.88, 40.59], [0.73, 1.91, 38.73], [4.97, 7.86, 38.72], [3.52, 7.86, 36.87], [2.18, 1.91, 36.87], [0.73, 5.87, 35.02], [4.97, 7.86, 35.02], [3.52, 7.86, 33.17], [2.18, 5.87, 33.17], [0.72, 5.87, 31.32], [4.97, 7.86, 31.35], [3.5, 7.86, 29.49], [2.19, 5.87, 29.48], [0.63, 5.86, 27.76], [4.95, 7.86, 27.72]], "relaxed_positions_A": [[1.21, 2.05, 6.86], [4.34, 5.78, 6.86], [5.57, 7.88, 7.79], [5.55, 3.92, 8.03], [3.04, 5.9, 8.03], [2.51, 1.96, 8.02], [2.77, 7.87, 7.91], [2.8, 3.89, 8.02], [4.06, 5.95, 9.52], [1.21, 5.86, 9.22], [1.5, 1.87, 9.51], [4.34, 1.91, 9.24], [2.77, 3.93, 10.79], [2.8, 7.92, 10.78], [5.52, 1.98, 10.75], [0.05, 5.98, 10.75], [5.57, 3.87, 10.74], [0.02, 7.84, 10.76], [1.4, 1.91, 12.15], [4.18, 1.91, 12.15], [4.19, 5.87, 12.16], [1.39, 5.87, 12.16], [0.0, 7.89, 13.55], [0.0, 3.95, 13.55], [2.79, 5.95, 13.55], [2.79, 1.98, 13.55], [2.79, 7.84, 13.55], [2.79, 3.88, 13.55], [4.19, 5.87, 14.94], [1.39, 5.87, 14.94], [1.4, 1.91, 14.95], [4.18, 1.91, 14.95], [2.79, 3.93, 16.34], [2.79, 7.92, 16.34], [0.0, 1.98, 16.34], [0.0, 5.95, 16.34], [0.0, 3.88, 16.34], [0.0, 7.84, 16.34], [1.4, 1.91, 17.73], [4.18, 1.91, 17.73], [4.19, 5.87, 17.74], [1.39, 5.87, 17.74], [0.0, 7.89, 19.13], [0.0, 3.95, 19.13], [2.79, 5.95, 19.13], [2.79, 1.98, 19.13], [2.79, 7.84, 19.13], [2.79, 3.88, 19.13], [4.2, 5.88, 20.55], [1.42, 5.88, 20.49], [1.43, 1.9, 20.5], [4.19, 1.9, 20.56], [2.82, 3.93, 21.89], [2.78, 7.91, 21.89], [5.54, 1.99, 21.92], [5.54, 5.96, 21.92], [0.05, 3.88, 21.87], [0.03, 7.84, 21.92], [1.54, 1.9, 23.21], [4.4, 1.95, 23.42], [4.41, 5.83, 23.43], [1.54, 5.91, 23.2], [0.05, 7.88, 24.79], [0.06, 3.92, 24.72], [2.66, 5.91, 24.62], [2.66, 1.98, 24.63], [2.92, 7.85, 24.59], [2.95, 3.89, 24.62], [1.43, 5.81, 25.9], [1.44, 1.98, 25.91], [3.12, 3.91, 43.82], [2.12, 5.89, 44.34], [0.71, 1.93, 42.49], [4.96, 3.91, 42.43], [3.5, 3.9, 40.55], [2.16, 1.92, 40.59], [0.72, 5.88, 38.72], [4.96, 3.9, 38.72], [3.51, 3.9, 36.87], [2.17, 5.88, 36.87], [0.72, 1.91, 35.02], [4.96, 3.9, 35.02], [3.51, 3.9, 33.17], [2.17, 1.91, 33.17], [0.72, 1.92, 31.33], [4.96, 3.9, 31.31], [3.51, 3.9, 29.45], [2.19, 1.92, 29.48], [0.64, 1.94, 27.77], [4.91, 3.89, 27.59], [3.12, 7.88, 43.82], [2.12, 1.93, 44.34], [0.71, 5.89, 42.49], [4.96, 7.87, 42.43], [3.5, 7.87, 40.55], [2.16, 5.88, 40.59], [0.72, 1.91, 38.72], [4.96, 7.86, 38.72], [3.51, 7.86, 36.87], [2.17, 1.91, 36.87], [0.72, 5.88, 35.02], [4.96, 7.86, 35.02], [3.51, 7.86, 33.17], [2.17, 5.88, 33.17], [0.72, 5.88, 31.33], [4.97, 7.86, 31.34], [3.49, 7.86, 29.5], [2.19, 5.87, 29.47], [0.64, 5.86, 27.76], [4.95, 7.86, 27.71]], "largest_force_eV_per_A": 0.071}, "notes_on_the_results": {"warnings": ["BaSrTi₂O₆'s bare levels, and so the dipole, are those of its partly filled plane, and may be far from a real surface's. So may the line-up, where the crystals hardly bond.", "The joined cell has rearranged, moving an atom of O in BaSrTi₂O₆ by 2.8 Å, and another search could end elsewhere."]}, "run_times": ["structure search with the learned potential PET-MAD and D3 (110 atoms): 240 s on 16 vCPUs (AMD EPYC).", "r²SCAN+rVV10 potentials and edges of a bulk crystal in our DFT code, 2 runs (2 to 10 atoms): 4 to 10 s each on 16 vCPUs (AMD EPYC).", "HSE06 band edges of a bulk crystal in our DFT code, 2 runs (2 to 10 atoms): 9 to 11 s each on 16 vCPUs (AMD EPYC, Intel Xeon).", "r²SCAN+rVV10 relaxation of a slab in our DFT code, 3 runs (40 to 110 atoms): 31 to 251 s each on 16 vCPUs (AMD EPYC, Intel Xeon).", "r²SCAN+rVV10 single point of a slab in our DFT code, 3 runs (40 to 110 atoms): 23 to 128 s each on 16 vCPUs (AMD EPYC, Intel Xeon)."]}